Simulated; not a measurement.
{"material": "P6₃mc CdS(11-20) on R-3m SnSb₂Te₄(0001)", "family": "junctions of semiconductors and insulators", "design": {"substrate": "SnSb2Te4", "film": "CdS", "fit": 1}, "method": "One abrupt interface between two stoichiometric slabs in vacuum, at 0 K, with the film strained to the substrate. Indices are on the axes of each space group's standard setting. Each crystal was relaxed beforehand in r²SCAN+rVV10 in VASP. The learned potential PET-MAD ranked its faces and endings, and with D3 chose the arrangement, and but for magnetic metals and some other magnets set the film's thinning and inner displacements and each slab's far face, which DFT holds as they are. r²SCAN+rVV10 in our DFT code (PAW, 480 eV, dipole correction) relaxed up to 6 Å on each side of the interface, and the same atoms of each slab alone, for up to three pairs of endings. The values are those of the pair with the highest work of separation less the cost of its two cuts, which is the potential's less what the bare slabs gain in DFT. Band edges are those of the unstrained bulk crystals in HSE06, plus any spin–orbit shift from r²SCAN in VASP, lined up by the atoms' potentials in each slab's middle, and followed to the interface along any field there.", "check_against_measurements": {"summary": "The valence offsets were compared with published measurements on 103 pairs, whatever face was measured, and the conduction offsets on 40, many of them derived from measured gaps. They were 0.91 and 0.93 eV off (root mean square). Half of the valence offsets were within 0.38 eV, but 19 missed by over 1 eV, and the worst by 3.9 eV. Sorted afterwards, those with a face that is said to be made neutral by a partly filled plane, or with a warning of a field, did no better than predicting no change, and those with a gap of over 6 eV were about 1.2 eV off. The work and the dipole are unchecked. About a fifth of the library was added after this comparison: most of its magnets, ordered alloys and semimetals, every crystal of over 24 atoms, and those with Pr, Nd or a noble gas.", "properties": {"valence offset": {"bar": "missed, with a mean error in a change of 0.92 eV, against a bar of 0.35 and 1.76 for predicting no change", "least_change_taken_as_resolved": "0.95 eV"}, "conduction offset": {"bar": "missed, with a mean error in a change of 0.70 eV, against a bar of 0.35 and 1.42 for predicting no change", "least_change_taken_as_resolved": "0.95 eV"}}}, "known_limit": "Our DFT code often warns that a k-mesh, which is shifted off Γ, lacks the crystal's symmetry. For 107 bulk crystals with that warning, the HSE06 gaps were within 0.1 eV of VASP's. Its effect on the slabs is untested.", "warnings": ["Spin–orbit coupling may close or invert SnSb₂Te₄'s gap, which these edges don't allow for, so they may be out by a few tenths of an eV.", "Nothing tests how far the two crystals would react in time, or whether this interface could be grown. Other faces, endings or oxygen contents can give very different values."], "substrate": {"formula": "SnSb2Te4", "space_group": "R-3m", "lattice_lengths_A": [4.333, 4.333, 42.31], "face": "(0001)", "cells_in_the_ending": 1, "outer_planes_before_relaxing": "Te, Sb at 1.7 Å", "on_the_relaxed_bare_face": "each element's outermost atom lies at a depth of 0.0 Å for Te, 1.7 Å for Sb and 5.5 Å for Sn", "hse06_gap_eV": 0.22, "r2scan_rvv10_gap_without_spin_orbit_coupling_eV": 0.43, "spin_orbit_coupling_included": true, "bare_ionisation_energy_eV": 4.78, "bare_electron_affinity_eV": 4.57}, "film": {"formula": "CdS", "space_group": "P6_3mc", "lattice_lengths_A": [4.149, 4.149, 6.761], "face": "(11-20)", "cells_in_the_ending": 1, "outer_planes_before_relaxing": "Cd₂S₂, Cd₂S₂ at 2.1 Å", "on_the_relaxed_bare_face": "each element's outermost atom lies at a depth of 0.0 Å for S and 0.6 Å for Cd", "note": "The lattice lengths are the unstrained crystal's, and the bare levels the strained film's.", "hse06_gap_eV": 2.19, "r2scan_rvv10_gap_without_spin_orbit_coupling_eV": 1.59, "spin_orbit_coupling_included": true, "bare_ionisation_energy_eV": 6.69, "bare_electron_affinity_eV": 4.5}, "fit": "2 cells of CdS(11-20) on 6 of SnSb₂Te₄(0001), with [1-100] along [10-10], in 97.6 Å² and 156 atoms; the film is strained by +4.4% and −3.9% in the plane and −0.4% along its normal", "values": {"valence_offset_eV": -1.63, "conduction_offset_eV": 0.34, "work_of_separation_J_per_m2": 0.23, "shortest_distance_across_A": 3.46, "interface_dipole_eV": 0.27, "alignment": "straddling (type I), with the lower conduction edge in SnSb₂Te₄ and the higher valence edge in SnSb₂Te₄"}, "standard_errors": {}, "definitions": {"valence_offset_eV": "The film's valence edge less the substrate's.", "conduction_offset_eV": "The film's conduction edge less the substrate's.", "work_of_separation_J_per_m2": "The energy to part the interface into two relaxed slabs, with the film still strained.", "shortest_distance_across_A": "The shortest distance between an atom of the substrate and one of the film.", "interface_dipole_eV": "How far joining raises the film's levels against the substrate's, from where a common vacuum level puts them."}, "search": ["the learned potential PET-MAD, with D3's dispersion, relaxed 32 placings, and has a work of separation of 0.24 J/m² for this one", "SnSb₂Te₄ ends, before relaxing and in one cell of its face, in Te, Sb at 1.7 Å", "CdS ends, before relaxing and in one cell of its face, in Cd₂S₂, Cd₂S₂ at 2.1 Å"], "other_endings": [], "bonding": "shortest distance across 3.46 Å (S–Te, the film's atom first); contacts within 1.17 times their covalent radii and 0.7 Å of both atoms' shortest: none", "structure": {"cell_A": [[0.0, 7.505, 0.0], [-12.999, 0.0, 0.0], [0.0, 0.0, 60.48]], "symbols": "Te Sb Te Sn Te Sb Te Te Sb Te Sn Te Sb Te Te Sb Te Sn Te Sb Te Te Sb Te Sn Te Sb Te Te Sb Te Sn Te Sb Te Te Sb Te Sn Te Sb Te Te Sb Te Sn Te Sb Te Te Sb Te Sn Te Sb Te Te Sb Te Sn Te Sb Te Te Sb Te Sn Te Sb Te Te Sb Te Sn Te Sb Te Te Sb Te Sn Te Sb Te Cd Cd S S Cd Cd S S Cd Cd S S Cd Cd S S Cd Cd S S Cd Cd S S Cd Cd S S Cd Cd S S Cd Cd S S Cd Cd S S Cd Cd S S Cd Cd S S Cd Cd S S Cd Cd S S Cd Cd S S Cd Cd S S Cd Cd S S Cd Cd S S", "substrate_atoms": 84, "positions_from_the_learned_potential_A": [[-6.5, 1.25, 7.84], [-8.66, 0.01, 9.51], [-8.67, 2.5, 11.49], [-6.5, 1.25, 13.36], [-8.67, 0.0, 15.24], [-8.67, 2.5, 17.22], [-6.5, 1.25, 18.87], [-8.67, 0.0, 21.95], [-8.67, 2.5, 23.61], [-6.5, 1.25, 25.58], [-8.67, -0.0, 27.46], [-8.7, 2.52, 29.32], [-6.51, 1.28, 31.3], [-6.5, 3.82, 33.02], [-8.66, 5.01, 7.84], [-10.83, 3.76, 9.51], [-10.83, 6.26, 11.49], [-8.67, 5.0, 13.36], [-10.83, 3.75, 15.24], [-10.83, 6.25, 17.22], [-8.67, 5.0, 18.87], [-10.83, 3.75, 21.95], [-10.83, 6.25, 23.61], [-8.67, 5.0, 25.58], [-10.83, 3.75, 27.46], [-10.84, 6.23, 29.31], [-8.67, 4.99, 31.34], [-8.63, 0.04, 32.93], [-2.16, 1.25, 7.84], [-4.33, 0.01, 9.51], [-4.33, 2.5, 11.49], [-2.17, 1.25, 13.36], [-4.33, 0.0, 15.24], [-4.33, 2.5, 17.22], [-2.17, 1.25, 18.87], [-4.33, 0.0, 21.95], [-4.33, 2.5, 23.61], [-2.17, 1.25, 25.58], [-4.33, -0.0, 27.46], [-4.3, 2.53, 29.33], [-2.18, 1.28, 31.3], [-2.19, 3.74, 33.02], [-4.33, 5.01, 7.84], [-6.5, 3.76, 9.51], [-6.5, 6.26, 11.49], [-4.33, 5.0, 13.36], [-6.5, 3.75, 15.24], [-6.5, 6.25, 17.22], [-4.33, 5.0, 18.87], [-6.5, 3.75, 21.95], [-6.5, 6.25, 23.61], [-4.33, 5.0, 25.58], [-6.5, 3.75, 27.46], [-6.5, 6.28, 29.35], [-4.34, 5.01, 31.35], [-4.38, 0.08, 32.94], [-10.83, 1.25, 7.84], [-12.99, 0.01, 9.51], [-0.0, 2.5, 11.49], [-10.83, 1.25, 13.36], [-13.0, 0.0, 15.24], [-0.0, 2.5, 17.22], [-10.83, 1.25, 18.87], [-13.0, 0.0, 21.95], [-13.0, 2.5, 23.61], [-10.83, 1.25, 25.58], [0.0, 0.0, 27.46], [-0.0, 2.47, 29.28], [-10.82, 1.26, 31.3], [-10.83, 3.71, 33.01], [-13.0, 5.01, 7.84], [-2.16, 3.76, 9.51], [-2.17, 6.26, 11.49], [-13.0, 5.0, 13.36], [-2.17, 3.75, 15.24], [-2.17, 6.25, 17.22], [-0.0, 5.0, 18.87], [-2.17, 3.75, 21.95], [-2.17, 6.25, 23.61], [-0.0, 5.0, 25.58], [-2.17, 3.75, 27.46], [-2.15, 6.25, 29.32], [-0.0, 4.98, 31.31], [-13.0, 7.4, 32.93], [-9.13, 0.9, 52.0], [-12.38, 6.74, 52.01], [-0.31, 1.41, 52.64], [-10.05, 6.23, 52.64], [-9.39, 5.05, 50.54], [-12.64, 2.6, 50.54], [-0.34, 5.06, 50.42], [-10.09, 2.59, 50.42], [-9.38, 1.29, 48.35], [-12.63, 6.36, 48.35], [-0.33, 1.3, 48.42], [-10.08, 6.35, 48.42], [-9.42, 5.06, 46.34], [-12.67, 2.59, 46.34], [-0.37, 5.04, 46.34], [-10.12, 2.61, 46.34], [-9.42, 1.31, 44.27], [-12.67, 6.34, 44.27], [-0.37, 1.29, 44.27], [-10.12, 6.36, 44.27], [-9.42, 5.06, 42.21], [-12.67, 2.59, 42.21], [-0.37, 5.04, 42.21], [-10.12, 2.61, 42.21], [-9.38, 1.29, 40.2], [-12.62, 6.37, 40.21], [-0.34, 1.31, 40.12], [-10.08, 6.35, 40.12], [-9.4, 5.04, 38.02], [-12.62, 2.65, 38.07], [-0.3, 5.1, 38.1], [-10.06, 2.57, 38.09], [-9.13, 0.91, 36.48], [-12.43, 6.78, 36.44], [-0.32, 1.52, 35.95], [-10.09, 6.22, 35.91], [-2.63, 0.9, 52.0], [-5.88, 6.74, 52.01], [-6.81, 1.41, 52.64], [-3.56, 6.23, 52.64], [-2.89, 5.05, 50.54], [-6.14, 2.6, 50.54], [-6.83, 5.06, 50.42], [-3.59, 2.59, 50.42], [-2.88, 1.29, 48.35], [-6.13, 6.36, 48.35], [-6.83, 1.3, 48.42], [-3.58, 6.35, 48.42], [-2.92, 5.06, 46.34], [-6.17, 2.59, 46.34], [-6.87, 5.04, 46.34], [-3.62, 2.61, 46.34], [-2.92, 1.31, 44.27], [-6.17, 6.34, 44.27], [-6.87, 1.29, 44.27], [-3.62, 6.36, 44.27], [-2.92, 5.06, 42.21], [-6.17, 2.59, 42.21], [-6.87, 5.04, 42.21], [-3.62, 2.61, 42.21], [-2.89, 1.28, 40.21], [-6.15, 6.34, 40.18], [-6.84, 1.28, 40.12], [-3.6, 6.34, 40.12], [-2.85, 5.01, 38.07], [-6.14, 2.58, 38.03], [-6.84, 5.03, 38.1], [-3.59, 2.57, 38.12], [-2.65, 0.93, 36.51], [-5.85, 6.65, 36.48], [-6.77, 1.36, 35.92], [-3.48, 6.19, 35.95]], "relaxed_positions_A": [[-6.5, 1.25, 7.84], [-8.66, 0.01, 9.51], [-8.67, 2.5, 11.49], [-6.5, 1.25, 13.36], [-8.67, 0.0, 15.24], [-8.67, 2.5, 17.22], [-6.5, 1.25, 18.87], [-8.67, 0.0, 21.95], [-8.67, 2.5, 23.61], [-6.5, 1.25, 25.58], [-8.67, 0.0, 27.46], [-8.69, 2.51, 29.35], [-6.51, 1.29, 31.3], [-6.5, 3.81, 33.03], [-8.66, 5.01, 7.84], [-10.83, 3.76, 9.51], [-10.83, 6.26, 11.49], [-8.67, 5.0, 13.36], [-10.83, 3.75, 15.24], [-10.83, 6.25, 17.22], [-8.67, 5.0, 18.87], [-10.83, 3.75, 21.95], [-10.83, 6.25, 23.61], [-8.67, 5.0, 25.58], [-10.83, 3.75, 27.46], [-10.83, 6.24, 29.36], [-8.68, 4.99, 31.35], [-8.64, 0.05, 32.94], [-2.16, 1.25, 7.84], [-4.33, 0.01, 9.51], [-4.33, 2.5, 11.49], [-2.17, 1.25, 13.36], [-4.33, 0.0, 15.24], [-4.33, 2.5, 17.22], [-2.17, 1.25, 18.87], [-4.33, 0.0, 21.95], [-4.33, 2.5, 23.61], [-2.17, 1.25, 25.58], [-4.33, 0.0, 27.46], [-4.31, 2.52, 29.37], [-2.18, 1.28, 31.3], [-2.18, 3.75, 33.02], [-4.33, 5.01, 7.84], [-6.5, 3.76, 9.51], [-6.5, 6.26, 11.49], [-4.33, 5.0, 13.36], [-6.5, 3.75, 15.24], [-6.5, 6.25, 17.22], [-4.33, 5.0, 18.87], [-6.5, 3.75, 21.95], [-6.5, 6.25, 23.61], [-4.33, 5.0, 25.58], [-6.5, 3.75, 27.46], [-6.5, 6.26, 29.38], [-4.33, 5.02, 31.36], [-4.37, 0.09, 32.94], [-10.83, 1.25, 7.84], [-12.99, 0.01, 9.51], [-0.0, 2.5, 11.49], [-10.83, 1.25, 13.36], [-13.0, 0.0, 15.24], [0.0, 2.5, 17.22], [-10.83, 1.25, 18.87], [-13.0, 0.0, 21.95], [-13.0, 2.5, 23.61], [-10.83, 1.25, 25.58], [0.0, 0.0, 27.46], [-0.0, 2.47, 29.33], [-10.83, 1.26, 31.31], [-10.83, 3.72, 33.02], [-13.0, 5.01, 7.84], [-2.16, 3.76, 9.51], [-2.17, 6.26, 11.49], [-13.0, 5.0, 13.36], [-2.17, 3.75, 15.24], [-2.17, 6.25, 17.22], [0.0, 5.0, 18.87], [-2.17, 3.75, 21.95], [-2.17, 6.25, 23.61], [0.0, 5.0, 25.58], [-2.17, 3.75, 27.46], [-2.17, 6.25, 29.37], [0.0, 4.98, 31.32], [-13.0, 7.41, 32.95], [-9.11, 0.9, 52.02], [-12.36, 6.74, 52.03], [-0.29, 1.41, 52.65], [-10.04, 6.23, 52.66], [-9.37, 5.05, 50.56], [-12.62, 2.6, 50.56], [-0.32, 5.06, 50.44], [-10.07, 2.59, 50.43], [-9.36, 1.29, 48.36], [-12.61, 6.36, 48.37], [-0.31, 1.3, 48.44], [-10.06, 6.35, 48.44], [-9.4, 5.06, 46.35], [-12.65, 2.59, 46.35], [-0.35, 5.04, 46.35], [-10.1, 2.61, 46.35], [-9.4, 1.31, 44.29], [-12.65, 6.34, 44.29], [-0.35, 1.28, 44.29], [-10.1, 6.36, 44.29], [-9.4, 5.06, 42.22], [-12.65, 2.59, 42.22], [-0.35, 5.04, 42.22], [-10.1, 2.61, 42.22], [-9.37, 1.3, 40.19], [-12.61, 6.37, 40.2], [-0.33, 1.31, 40.15], [-10.07, 6.35, 40.14], [-9.41, 5.04, 38.03], [-12.62, 2.66, 38.09], [-0.3, 5.12, 38.11], [-10.07, 2.57, 38.1], [-9.13, 0.91, 36.44], [-12.45, 6.78, 36.39], [-0.33, 1.54, 35.98], [-10.1, 6.21, 35.93], [-2.61, 0.9, 52.02], [-5.86, 6.74, 52.03], [-6.79, 1.41, 52.65], [-3.54, 6.23, 52.66], [-2.87, 5.05, 50.56], [-6.12, 2.6, 50.56], [-6.82, 5.06, 50.44], [-3.57, 2.59, 50.43], [-2.86, 1.29, 48.36], [-6.11, 6.36, 48.37], [-6.81, 1.3, 48.44], [-3.56, 6.35, 48.44], [-2.9, 5.06, 46.35], [-6.15, 2.59, 46.35], [-6.85, 5.04, 46.35], [-3.6, 2.61, 46.35], [-2.9, 1.31, 44.29], [-6.15, 6.34, 44.29], [-6.85, 1.28, 44.29], [-3.6, 6.36, 44.29], [-2.9, 5.06, 42.22], [-6.15, 2.59, 42.22], [-6.85, 5.04, 42.22], [-3.6, 2.61, 42.22], [-2.88, 1.28, 40.2], [-6.14, 6.34, 40.17], [-6.83, 1.28, 40.15], [-3.59, 6.34, 40.15], [-2.84, 5.0, 38.1], [-6.14, 2.58, 38.04], [-6.85, 5.03, 38.1], [-3.6, 2.57, 38.13], [-2.66, 0.93, 36.48], [-5.85, 6.65, 36.47], [-6.76, 1.36, 35.94], [-3.48, 6.17, 35.98]], "largest_force_eV_per_A": 0.045}, "run_times": ["structure search with the learned potential PET-MAD and D3 (156 atoms): 199 s on 16 vCPUs (AMD EPYC).", "r²SCAN+rVV10 potentials and edges of a bulk crystal in our DFT code, 2 runs (4 to 7 atoms): 5 to 6 s each on 16 vCPUs (AMD EPYC, Intel Xeon).", "HSE06 band edges of a bulk crystal in our DFT code, 2 runs (4 to 7 atoms): 11 to 23 s each on 16 vCPUs (AMD EPYC, Intel Xeon).", "r²SCAN+rVV10 relaxation of a slab in our DFT code, 3 runs (72 to 156 atoms): 44 to 447 s each on 16 vCPUs (AMD EPYC, Intel Xeon).", "r²SCAN+rVV10 single point of a slab in our DFT code, 3 runs (72 to 156 atoms): 40 to 446 s each on 16 vCPUs (AMD EPYC, Intel Xeon)."]}